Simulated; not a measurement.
{"film": "amorphous In–Ga–Zn oxide (In:Ga:Zn = 1:3:6)", "defect": "one added O", "series": "Added O atoms in amorphous In–Ga–Zn oxide (In:Ga:Zn = 1:3:6), from site to site", "method": "Plane-wave PAW DFT in our DFT code, at the one k-point (¼, ¼, ¼) and at the film's own fixed lattice. r²SCAN found the structures, with the middle of a smooth cutoff at 330 eV in the searches and then at 540 eV. HSE06, DD-PBE0 and HISS are single points at those structures, at 510 eV. DD-PBE0 has 1/ε∞ = 0.288 of exact exchange, by the film's calculated ε∞, and HISS is a double range-separated hybrid. An even number of electrons was relaxed without spin, and then tested for a lower magnetic state in r²SCAN, but in the hybrids only at a peroxide's saddles with a narrow gap. \"HSE06, relaxed\" is no single point, but has each structure converged again in HSE06. At each charge DFT relaxed starting structures about the site. Where a first round of those gave a form of the wanted sort, with an even number of electrons, a learned potential proposed more. The lowest form of that sort was taken, which needn't be the lowest in the cell. Where hops were searched, it then settled, step by step, into any lower minimum that it reaches with its charge kept, either over less than 0.2 eV or, if that minimum is no hop away, by a way no higher than its lowest hop. The film wasn't annealed about it. At −2 the added O is an oxide ion like the rest, and is taken to be the one that is left over when all O are matched to the perfect film's sites by the least movement. At 0 two O are bonded, as a peroxide. The first starts lay within about 3.5 Å of the chosen O, and were followed wherever they relaxed to. The charge −1, which has one hole within 4.2 Å of the added O, was searched from their forms. A single hole counts as trapped if two atoms have at least 0.45 of its spin in r²SCAN, by Hirshfeld's moments. r²SCAN tends to spread a hole, and to distort the film too little about it. It may find none where a hybrid would, and the hybrids' single points may bind one too weakly. That, or a missed form, would make the correlation energy U too low. So a hole was also relaxed in HSE06 directly, with the metals pushed back from one O near the defect, and the spin set there. It began from r²SCAN's lowest minimum, or from the form with no hole, and r²SCAN's starts may include its result. In \"HSE06, relaxed\", levels and comparisons between sites take the lower of the two forms, unless that hole went over 4.2 Å away. Where it's over 0.1 eV the lower, those comparisons leave out the other methods' values that involve this charge, as a film's means always do. They leave out those values in every method where HSE06's hole didn't stay at the defect, and r²SCAN's lies over 0.2 eV above one that spread or went elsewhere. A hop moves the defect by over 1.5 Å, or changes which anions are bonded to each other. It keeps its charge all the way, and in r²SCAN has a barrier back of at least 0.15 eV. Ways on which the charge leaves for a band weren't aimed at, and don't count. An oxide ion often moves by pushing on the next, so any O within 3 Å of it may make that move. But where the spare's own place moves no more than 1.5 Å, it's called a rearrangement, and isn't ranked among the ion's hops. A peroxide's paths were searched without spin, so a lower one on which its two holes part would be missed. A hop's barrier is r²SCAN's highest saddle over the start, with no zero-point energy or correction for images. Where it has several, those within 0.1 eV of that one were tested too, and some lower ones, as where its prefactor is large. So was every saddle at which a peroxide's bond is over 1.6 Å long, or shared with a third O, as the hybrids raise those. Its rate adds the waiting time over any of them that lengthens the wait by a quarter or more in some method. An untested one may still be the slowest. A rate is along that one way, and counts no time in any minimum but the start. A hop's end may fall further. A single hop may be undone, so these aren't the activation energies of diffusion. Climbing-image nudged elastic bands (NEBs) ran towards the likeliest neighbouring minima. A saddle was sought at each hump, and any that converged was relaxed down both sides, until saddles, or NEBs with no hump, joined the two ends, or a few rounds had run. The lowest hops found are given, with each sort of end in turn. Rates are from harmonic transition-state theory with quantum modes and no thermal expansion, times Skodje and Truhlar's tunnelling factor for a parabolic barrier. A prefactor is one saddle's rate divided by exp(−barrier/kT), so it includes the zero-point energy, which the barrier leaves out. Every method's rate has r²SCAN's prefactor, in which any other mode within 15 cm⁻¹ of zero counts as 15. The modes are the whole cell's, at the lower cutoff. Structures and charges are r²SCAN's. A way that was still unjoined after a few rounds of NEBs was dropped, unless those put it under every joined hop, in which case more were run. In, Ga and Zn count as bonded to O, F or N within 2.65, 2.35 and 2.5 Å, and to Cl within 0.35 more. Two anions are bonded within 2.1 Å, or 2.3 with Cl. A metal's count of O leaves out an added O₂. Its bond to O is broken or made if it passes that length by 0.15 Å on both sides.", "film's_making": "The film is modelled by 8 cubic, periodic and stoichiometric cells of 154 atoms, with no surface and no hydrogen of their own. A learned potential cooled each from a melt, at 10 K/ps from 1,900 to 700 K, at no pressure. r²SCAN relaxed the cells to zero pressure, though a cube keeps a shear stress of about 1 GPa, and aged them: it put a vacancy (neutral, and +2) or a proton at each O, or a hydride beside each metal atom, relaxed, undid that and relaxed again, and kept any form that was over 0.04 eV lower with no O–O or metal–metal bond. A wider search can still find lower ones. A sputtered or ALD film isn't made so, and its structure may differ.", "known_errors": "At 14 sites of seven such defects in two compositions, r²SCAN's search was repeated with about twice the starts and paths. Two, of F and Cl in an O's place, found lower starts and hadn't ended. Of the others' 14 lowest barriers, eight stayed within 0.05 eV, and six fell, by 3 to 23%, so a lower hop is often missed. Converged again in cells four times as large, in r²SCAN at the lower cutoff, 13 barriers moved by 0.06 eV (root mean square; 4% of their mean), and one of them by about 20%. Another, which moves 26 atoms, didn't converge there. At the same structures, 94 r²SCAN barriers, none of them O₂'s, differed in VASP by 0.05 eV (root mean square; 4% of their mean), and the oxide ion's by 9%. Against the RPA at the same structures, 131 barriers of F, Cl, N₂ and the oxide ion differed by 8% in r²SCAN, 4% in HSE06, 5% in DD-PBE0 and 14% in HISS (root mean squares, over their mean of 1.3 eV). But 31 of a peroxide were on average 5% under the RPA's in r²SCAN, and 28% over it in HSE06, 33% in DD-PBE0 and 55% in HISS. These defects' prefactors weren't tested, and nor was the harmonic approximation.", "lab_check": "We know of no measured barrier or rate that is surely this defect's, so these values are unchecked.", "cell": {"atoms": "In7 Ga21 Zn42 O84", "side_Å": 12.36, "film's_density_g/cm³": 5.44}, "site": "cell 5, site 106, an O that was chosen at random, apart from its cell's others", "charges": [{"charge": "−2", "start": {"it_is": "an oxide ion", "its_anions": [{"atom": "O", "its_metals_(and_how_many_O_each_has)": "Zn at 1.90 Å (4 O), Zn at 1.99 Å (5 O), In at 2.14 Å (5 O)", "Bader_charge_e": -1.28}]}, "other_charges'_lowest_forms,_with_electrons_at_the_conduction_edge": {"0": {"away_Å": 6.1, "over_this_start,_with_that_move_but_no_barrier_eV": {"r²SCAN": 2.5, "HSE06": 3.05, "DD-PBE0": 4.04, "HISS": 4.35, "HSE06, relaxed": 3.08}}, "−1": {"away_Å": 0.4, "over_this_start,_with_that_move_but_no_barrier_eV": {"HSE06, relaxed": 2.0}}}, "search": "47 relaxations at neighbouring places, 35 NEBs and 36 saddles, some of which may be the same", "hops": [{"hop": "the spare oxide ion moves on", "the_spare's_place_moves,_whichever_O_takes_it,_by_Å": 7.42, "saddles_on_the_way": 2, "film's_change": {"furthest_move": "O by 1.73 Å", "move_over_0.5_Å": "7 O, 2 Zn, 1 In and 1 Ga", "bonds_broken": "2 In–O, 2 Ga–O and 2 Zn–O", "bonds_made": "2 In–O, 2 Ga–O and 5 Zn–O"}, "saddle": {"its_unstable_mode_moves_most": "O", "moving_O's_metals": "Zn at 1.88 Å (4 O), Zn at 2.00 Å (5 O), In at 2.02 Å (5 O), Zn at 2.49 Å (5 O)", "atoms_within_3.5_Å_of_the_moving_O_xyz": "O 0.00 0.00 0.00; Zn 1.36 0.13 -1.29; Zn -0.68 -1.70 -0.79; In -0.18 0.34 1.99; Zn -2.32 0.89 -0.19; O -1.16 2.03 1.26; O 0.15 -0.94 -2.51; O -2.49 -1.00 -0.67; O -0.47 -2.42 1.35; O 3.17 -0.28 -0.89; O 1.38 1.70 -2.49; O 1.38 1.75 2.57; Ga -0.87 3.37 0.06", "imaginary_wavenumber_cm⁻¹": 66}, "end": {"it_is": "an oxide ion", "its_anions": [{"atom": "O", "its_metals_(and_how_many_O_each_has)": "Ga at 1.79 Å (4 O), Ga at 1.90 Å (5 O), Zn at 1.92 Å (5 O)", "Bader_charge_e": -1.3}]}, "end_over_the_start_eV": {"r²SCAN": 0.42, "HSE06": 0.53, "DD-PBE0": 0.58, "HISS": 0.82, "HSE06, relaxed": 0.54}, "barrier_eV": {"r²SCAN": 0.59, "HSE06": 0.69, "DD-PBE0": 0.74, "HISS": 0.95, "HSE06, relaxed": 0.7}, "barrier's_range_across_methods": {"eV": 0.35, "percent_of_their_mean": 48}, "zero-point_change_eV": -0.07, "rates": {"100 °C": {"prefactor_THz": 22.0, "log10_of_the_rate_per_second": {"r²SCAN": 5.3, "HSE06": 4.0, "DD-PBE0": 3.4, "HISS": 0.6, "HSE06, relaxed": 3.9}, "range_in_decades": 4.7}, "250 °C": {"prefactor_THz": 15.0, "log10_of_the_rate_per_second": {"r²SCAN": 7.4, "HSE06": 6.5, "DD-PBE0": 6.0, "HISS": 4.1, "HSE06, relaxed": 6.5}, "range_in_decades": 3.4}, "400 °C": {"prefactor_THz": 13.0, "log10_of_the_rate_per_second": {"r²SCAN": 8.6, "HSE06": 7.9, "DD-PBE0": 7.6, "HISS": 6.0, "HSE06, relaxed": 7.9}, "range_in_decades": 2.6}}}, {"hop": "the spare oxide ion moves on", "the_spare's_place_moves,_whichever_O_takes_it,_by_Å": 4.82, "saddles_on_the_way": 5, "film's_change": {"furthest_move": "O by 2.08 Å", "move_over_0.5_Å": "10 O, 3 Zn, 2 Ga and 1 In", "bonds_broken": "2 In–O, 4 Ga–O and 3 Zn–O", "bonds_made": "3 In–O, 5 Ga–O and 6 Zn–O"}, "saddle": {"its_unstable_mode_moves_most": "O", "moving_O's_metals": "Zn at 1.93 Å (5 O), Ga at 2.13 Å (5 O), In at 2.15 Å (6 O)", "atoms_within_3.5_Å_of_the_moving_O_xyz": "O 0.00 0.00 0.00; Zn -0.49 -0.04 -1.87; Ga 0.97 1.75 0.73; In -1.85 0.17 1.09; Ga 1.35 -1.82 -0.62; Zn 0.84 -0.37 2.37; O -0.21 1.44 2.16; O 1.08 -2.02 1.25; O 1.46 -0.65 -2.09; O -2.50 0.54 -0.95; O 1.27 2.23 -1.12; O 2.41 0.71 1.36; O -1.19 -1.11 2.59; Ga 2.36 0.96 -1.96; Zn -0.79 -2.74 1.54", "imaginary_wavenumber_cm⁻¹": 79}, "end": {"it_is": "an oxide ion", "its_anions": [{"atom": "O", "its_metals_(and_how_many_O_each_has)": "Zn at 1.91 Å (4 O), Ga at 1.95 Å (5 O), In at 2.25 Å (6 O)", "Bader_charge_e": -1.3}]}, "end_over_the_start_eV": {"r²SCAN": 0.52, "HSE06": 0.66, "DD-PBE0": 0.72, "HISS": 1.0, "HSE06, relaxed": 0.66}, "barrier_eV": {"r²SCAN": 0.79, "HSE06": 0.93, "DD-PBE0": 1.01, "HISS": 1.37, "HSE06, relaxed": 0.92}, "barrier's_range_across_methods": {"eV": 0.58, "percent_of_their_mean": 58}, "zero-point_change_eV": -0.13, "other_saddles_that_slow_it": [{"over_r²SCAN's_highest_eV": {"r²SCAN": -0.03, "HSE06": -0.11, "DD-PBE0": -0.17, "HISS": -0.4}, "imaginary_wavenumber_cm⁻¹": 139, "zero-point_change_eV": -0.06, "prefactor_THz": {"100 °C": 22.0, "250 °C": 18.0, "400 °C": 16.0}}, {"over_r²SCAN's_highest_eV": {"r²SCAN": -0.08, "HSE06": -0.19, "DD-PBE0": -0.26, "HISS": -0.56}, "imaginary_wavenumber_cm⁻¹": 126, "zero-point_change_eV": -0.03, "prefactor_THz": {"100 °C": 9.2, "250 °C": 8.5, "400 °C": 8.2}}], "rates": {"100 °C": {"prefactor_THz": 190.0, "log10_of_the_rate_per_second": {"r²SCAN": 2.8, "HSE06": 1.6, "DD-PBE0": 0.6, "HISS": -4.3, "HSE06, relaxed": 1.7}, "range_in_decades": 7.1}, "250 °C": {"prefactor_THz": 99.0, "log10_of_the_rate_per_second": {"r²SCAN": 5.6, "HSE06": 4.8, "DD-PBE0": 4.2, "HISS": 0.7, "HSE06, relaxed": 4.9}, "range_in_decades": 4.9}, "400 °C": {"prefactor_THz": 75.0, "log10_of_the_rate_per_second": {"r²SCAN": 7.2, "HSE06": 6.6, "DD-PBE0": 6.2, "HISS": 3.6, "HSE06, relaxed": 6.6}, "range_in_decades": 3.6}}, "notes": ["Its rates count the other saddles given too, while the barrier and the prefactor beside them are those of r²SCAN's highest alone. A height over it is from single points at both saddles, as the search left them, with spin tested only at a narrow gap. Relaxed HSE06 takes HSE06's.", "Much of the cell rearranges on the way, so its barrier and prefactor may depend strongly on the cell's size."]}], "barriers_of_the_other_hops_that_were_found,_in_r²SCAN_at_the_lower_cutoff_eV": [0.96, 1.07, 1.27, 1.54, 1.68], "notes": ["While its hops were searched, it settled 0.50 eV under the first search's lowest form, in r²SCAN, and they start from there."]}, {"charge": "0", "start": {"it_is": "a peroxide ion", "bonds": ["O–O at 1.497 Å"], "its_anions": [{"atom": "O", "its_metals_(and_how_many_O_each_has)": "Ga at 1.92 Å (4 O), Zn at 2.02 Å (5 O)", "Bader_charge_e": -0.72}, {"atom": "O", "its_metals_(and_how_many_O_each_has)": "Zn at 2.05 Å (4 O), Zn at 2.06 Å (5 O), In at 2.65 Å (6 O)", "Bader_charge_e": -0.71}]}, "other_charges'_lowest_forms,_with_electrons_at_the_conduction_edge": {"−1": {"away_Å": 6.0, "over_this_start,_with_that_move_but_no_barrier_eV": {"HSE06, relaxed": -1.08}}, "−2": {"away_Å": 6.1, "over_this_start,_with_that_move_but_no_barrier_eV": {"r²SCAN": -2.5, "HSE06": -3.05, "DD-PBE0": -4.04, "HISS": -4.35, "HSE06, relaxed": -3.08}}}, "search": "36 relaxations at neighbouring places, 14 NEBs and 19 saddles, some of which may be the same", "hops": [{"hop": "the O–O bond passes to another pair of O", "saddles_on_the_way": 2, "film's_change": {"furthest_move": "O by 1.90 Å", "move_over_0.5_Å": "2 O and 1 Zn", "bonds_broken": "4 Zn–O", "bonds_made": "2 Zn–O"}, "saddle": {"its_unstable_mode_moves_most": "O", "bonds": ["O–O at 1.898 Å", "O–O at 1.898 Å"], "its_anions": [{"atom": "O", "its_metals_(and_how_many_O_each_has)": "Ga at 1.85 Å (4 O), Zn at 1.95 Å (4 O), Zn at 2.18 Å (5 O)", "Bader_charge_e": -1.04}, {"atom": "O", "its_metals_(and_how_many_O_each_has)": "Zn at 1.89 Å (4 O), Zn at 1.93 Å (4 O), Zn at 1.97 Å (5 O)", "Bader_charge_e": -1.03}, {"atom": "O", "its_metals_(and_how_many_O_each_has)": "Zn at 1.92 Å (4 O), Zn at 2.23 Å (5 O)", "Bader_charge_e": -0.68}], "moving_O's_metals": "Zn at 1.92 Å (4 O), Zn at 2.23 Å (5 O)", "atoms_within_3.5_Å_of_the_moving_O_xyz": "O 0.00 0.00 0.00; O -1.53 0.66 -0.91; O 1.48 -0.43 1.12; Zn -0.51 -1.84 -0.16; Zn 0.96 1.46 1.38; Ga -2.16 1.03 0.78; O -0.85 2.25 1.27; Zn 2.51 -1.21 -0.32; Zn -0.96 2.76 -0.85; O 1.34 -2.64 -0.92; O -0.39 -2.58 1.71; Zn -1.32 0.52 -2.84; Zn 1.11 -1.54 2.60; O 2.53 2.07 0.28; O -2.37 -2.32 -0.42", "imaginary_wavenumber_cm⁻¹": 266}, "end": {"it_is": "a peroxide ion", "bonds": ["O–O at 1.507 Å"], "its_anions": [{"atom": "O", "its_metals_(and_how_many_O_each_has)": "Zn at 1.95 Å (4 O), Zn at 2.05 Å (5 O)", "Bader_charge_e": -0.71}, {"atom": "O", "its_metals_(and_how_many_O_each_has)": "Zn at 1.93 Å (4 O), Zn at 1.99 Å (4 O), Zn at 2.20 Å (5 O)", "Bader_charge_e": -0.75}]}, "end_over_the_start_eV": {"r²SCAN": 0.53, "HSE06": 0.56, "DD-PBE0": 0.56, "HISS": 0.53, "HSE06, relaxed": 0.56}, "barrier_eV": {"r²SCAN": 1.04, "HSE06": 1.41, "DD-PBE0": 1.5, "HISS": 1.72, "HSE06, relaxed": 1.42}, "barrier's_range_across_methods": {"eV": 0.68, "percent_of_their_mean": 48}, "zero-point_change_eV": -0.03, "rates": {"100 °C": {"prefactor_THz": 12.0, "log10_of_the_rate_per_second": {"r²SCAN": -0.9, "HSE06": -6.0, "DD-PBE0": -7.2, "HISS": -10.1, "HSE06, relaxed": -6.1}, "range_in_decades": 9.2}, "250 °C": {"prefactor_THz": 11.0, "log10_of_the_rate_per_second": {"r²SCAN": 3.0, "HSE06": -0.6, "DD-PBE0": -1.4, "HISS": -3.5, "HSE06, relaxed": -0.7}, "range_in_decades": 6.5}, "400 °C": {"prefactor_THz": 10.0, "log10_of_the_rate_per_second": {"r²SCAN": 5.2, "HSE06": 2.4, "DD-PBE0": 1.8, "HISS": 0.2, "HSE06, relaxed": 2.4}, "range_in_decades": 5.1}}}], "barriers_of_the_other_hops_that_were_found,_in_r²SCAN_at_the_lower_cutoff_eV": [1.05, 1.13, 1.21, 1.25, 1.61, 1.71, 1.81], "notes": ["r²SCAN's search found a way at about 0.90 eV on which its charge or spin doesn't stay in place, and which isn't counted.", "r²SCAN's search also met a minimum 0.23 eV under the start, with the defect 2.9 Å away and 5 of the atoms moved by over 0.5 Å.", "In r²SCAN, HSE06, DD-PBE0, HISS and relaxed HSE06, another charge's lowest form lies under the top of every hop that was found, so it may sooner change its charge in a film that has free electrons. Doing so in place may take more."]}], "note_on_the_runs": "A run of rough relaxations has up to four, with the time of all and the steps of the longest.", "run_times": ["rough r²SCAN relaxations of a search, in our DFT code, 22 runs (155 atoms): 237 to 1,216 s each on 4 vCPUs (AMD EPYC, AMD EPYC 9755, Intel Xeon).", "rough r²SCAN bands, with their saddles and descents, in our DFT code, 49 runs (155 atoms): 166 to 10,326 s each on 4 vCPUs (AMD EPYC, AMD EPYC 9755, Intel Xeon).", "r²SCAN saddle search and single point, in our DFT code, 3 runs (155 atoms): 262 to 1,011 s each on 8 vCPUs (AMD EPYC 9755, Intel Xeon).", "single points in HSE06, DD-PBE0, HISS, with the search for lower states, in our DFT code, 6 runs (155 atoms): 37 to 60 s each on one H100.", "HSE06 saddle search and single point, in our DFT code, 3 runs (155 atoms): 26 to 36 s each on one H100.", "r²SCAN relaxation and single point, in our DFT code, 3 runs (155 atoms): 225 to 612 s each on 8 vCPUs (AMD EPYC 9755, Intel Xeon).", "HSE06 relaxation and single point, in our DFT code, 3 runs (155 atoms): 20 to 30 s each on one H100.", "the whole cell's rough r²SCAN force constants, by finite differences, in our DFT code, 7 runs (155 atoms): 137 to 166 s each on one H100.", "single points in r²SCAN, HSE06, DD-PBE0, HISS, with the search for lower states, in our DFT code, 3 runs (155 atoms): 37 to 50 s each on one H100."]}